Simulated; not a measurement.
{"series": "The size of an interstitial As in crystals with a gap, at the charge 0", "what_changes": "the host", "about": "These values are gathered from the members' own records, and the series may have further members that aren't given here. A pair of members is compared in the methods that have both. The methods disagree on it if two put it in opposite orders, each by more than any stated margin, and it's otherwise too close to tell if one is within that margin. Signs are counted likewise. A percentage is null where the mean size is within the margin. Agreement between methods doesn't show that they're right.", "quantities": [{"quantity": "the relaxation volume, in Å³", "methods_and_checks": ["Plane-wave PAW DFT, from supercells' stresses, with each method on its own lattice. Against measurements, and as a share of their mean size, HSE06 missed the volumes of 12 dopants in Si, Ge, GaAs and diamond by 20% on average, the pressure shifts of 16 levels in Si, Ge, GaAs and InP by 19%, and the traceless dipoles of 6 defects in Si and diamond by 26%, with every clear sign right. Most of those levels' shifts are largely the band's own. No other host was checked, and so no oxide or nitride."], "members": [{"member": "silicon", "HSE06": 19.3, "DD-r²SCAN": 19.8, "r²SCAN": 19.7}, {"member": "zinc-blende GaAs", "HSE06": 26.4, "DD-r²SCAN": 27.0, "r²SCAN": 27.0}], "agreement": {"margin": 0.7, "all methods": {"on_each_member's_sign": {"agree": 2, "disagree": 0}, "on_each_pair's_order": {"agree": 1, "disagree": 0}}, "DD-r²SCAN against HSE06": {"on_each_member's_sign": {"agree": 2, "disagree": 0}, "on_each_pair's_order": {"agree": 1, "disagree": 0}, "mean_difference": 0.55, "mean_absolute_difference_as_percent_of_the_mean_size": 2.4, "mean_absolute_difference_in_changes_between_members_as_percent_of_their_mean_size": 1.4}, "r²SCAN against HSE06": {"on_each_member's_sign": {"agree": 2, "disagree": 0}, "on_each_pair's_order": {"agree": 1, "disagree": 0}, "mean_difference": 0.5, "mean_absolute_difference_as_percent_of_the_mean_size": 2.2, "mean_absolute_difference_in_changes_between_members_as_percent_of_their_mean_size": 2.8}}}]}